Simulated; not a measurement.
{"series": "Adsorption of MeOH on H-ended (100) faces", "what_changes": "the semiconductor", "about": "These values are gathered from the members' own records, and the series may have further members that aren't given here. A pair of members is compared in the methods that have both. The methods disagree on it if two put it in opposite orders, each by more than any stated margin, and it's otherwise too close to tell if one is within that margin. Signs are counted likewise. A percentage is null where the mean size is within the margin. Agreement between methods doesn't show that they're right.", "quantities": [{"quantity": "adsorption energy, in eV", "methods_and_checks": ["Plane-wave PAW DFT, with one adsorbate in a periodic slab's cell. A learned potential proposed the poses, r²SCAN+rVV10 relaxed the best, and the other functionals took its lowest structure, which they relaxed again on metals and left as it was elsewhere, so another form may be lower in them. Each value is for the lowest structure found in which the adsorbate stays whole, counted from the clean slab and the free adsorbate, and is negative for binding. A member that reacted in every start, or in effect in its lowest structure, is missing. Reactions weren't searched for and no barrier was calculated, so a member with no remark on a lower product may be only metastable too. Members can also differ in their cell, as each one's coverage shows, and unlike surfaces in their slab's thickness and in how fully they're ended."], "members": [{"member": "diamond(100)-(2×1), with one H on each dimer atom", "note": "1.0 per nm²; no bond to the surface; its class is unchecked against measurements", "r²SCAN+rVV10": -0.22, "rev-vdW-DF2": -0.17, "RPBE-D3": -0.21, "HSE06-D3": -0.2, "ωB97M-V": -0.23}, {"member": "Si(100)-(2×1), with one H on each dimer atom", "note": "0.8 per nm²; no bond to the surface; its class is unchecked against measurements", "r²SCAN+rVV10": -0.29, "rev-vdW-DF2": -0.27, "RPBE-D3": -0.22, "HSE06-D3": -0.28, "ωB97M-V": -0.34}, {"member": "Si₀.₅Ge₀.₅(100)-(2×1), with one H on each dimer atom", "note": "0.8 per nm²; no bond to the surface; its class is unchecked against measurements", "r²SCAN+rVV10": -0.31, "rev-vdW-DF2": -0.27, "RPBE-D3": -0.23, "HSE06-D3": -0.3, "ωB97M-V": -0.35}, {"member": "Ge(100)-(2×1), with one H on each dimer atom", "note": "0.8 per nm²; no bond to the surface; its class is unchecked against measurements", "r²SCAN+rVV10": -0.31, "rev-vdW-DF2": -0.27, "RPBE-D3": -0.25, "HSE06-D3": -0.3, "ωB97M-V": -0.35}, {"member": "GaAs(100)-(2×2), ending in As dimers with one H each", "note": "0.8 per nm²; no bond to the surface; its class is unchecked against measurements", "r²SCAN+rVV10": -0.41, "rev-vdW-DF2": -0.35, "RPBE-D3": -0.34, "HSE06-D3": -0.42, "ωB97M-V": -0.44}, {"member": "InP(100)-(2×2), ending in P dimers with one H each", "note": "0.7 per nm²; no bond to the surface; its class is unchecked against measurements", "r²SCAN+rVV10": -0.51, "rev-vdW-DF2": -0.43, "RPBE-D3": -0.41, "HSE06-D3": -0.49, "ωB97M-V": -0.53}], "agreement": {"margin": 0.05, "all methods": {"on_each_member's_sign": {"agree": 6, "disagree": 0}, "on_each_pair's_order": {"agree": 9, "disagree": 0, "too_close_to_tell": 6}}, "rev-vdW-DF2 against r²SCAN+rVV10": {"on_each_member's_sign": {"agree": 6, "disagree": 0}, "on_each_pair's_order": {"agree": 12, "disagree": 0, "too_close_to_tell": 3}, "mean_difference": 0.0483, "mean_absolute_difference_as_percent_of_the_mean_size": 14.1, "mean_absolute_difference_in_changes_between_members_as_percent_of_their_mean_size": 20.4}, "RPBE-D3 against r²SCAN+rVV10": {"on_each_member's_sign": {"agree": 6, "disagree": 0}, "on_each_pair's_order": {"agree": 9, "disagree": 0, "too_close_to_tell": 6}, "mean_difference": 0.065, "mean_absolute_difference_as_percent_of_the_mean_size": 19.0, "mean_absolute_difference_in_changes_between_members_as_percent_of_their_mean_size": 28.2}, "HSE06-D3 against r²SCAN+rVV10": {"on_each_member's_sign": {"agree": 6, "disagree": 0}, "on_each_pair's_order": {"agree": 12, "disagree": 0, "too_close_to_tell": 3}, "mean_difference": 0.01, "mean_absolute_difference_as_percent_of_the_mean_size": 3.9, "mean_absolute_difference_in_changes_between_members_as_percent_of_their_mean_size": 9.9}, "ωB97M-V against r²SCAN+rVV10": {"on_each_member's_sign": {"agree": 6, "disagree": 0}, "on_each_pair's_order": {"agree": 12, "disagree": 0, "too_close_to_tell": 3}, "mean_difference": -0.0317, "mean_absolute_difference_as_percent_of_the_mean_size": 9.3, "mean_absolute_difference_in_changes_between_members_as_percent_of_their_mean_size": 14.9}}}]}